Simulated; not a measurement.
{"formula": "Ac3NbO6Cl3", "space_group": "P2_1/m", "property": "magnetic ground state among collinear orders", "method": {"name": "r²SCAN", "program": "dft", "known_error": "On insulators without a U in our tests, it told rightly whether a magnet has a net moment or is an antiferromagnet in 124 of 135, missed measured ordered moments by 0.4 μB on average, and gave an order to 9 of 22 that really have none."}, "notes": ["The moments are spins alone, and a site's is that within a sphere whose radius is about 0.4 of its atom's shortest bond.", "A label such as O3 counts that element's sites, in the structure's order.", "The values with spin–orbit coupling rest on a further run, with no atom moved and the spins started along c. All the others leave it out.", "Where the moments lie on non-metals, the gap in r²SCAN can be far narrower than a hybrid functional's."], "caution": "Some of these results are doubtful; see the notes after them.", "structure": {"cell": {"a": 9.79, "b": 5.571, "c": 9.802, "beta": 119.66}, "sites": [["Ac", "2e", 0.0957, 0.25, 0.4104], ["Ac", "2e", 0.6025, 0.25, 0.2005], ["Ac", "2e", 0.8255, 0.25, 0.9037], ["Nb", "2e", 0.1553, 0.25, 0.8216], ["O", "4f", 0.0255, 0.0171, 0.8608], ["O", "4f", 0.1365, 0.0164, 0.662], ["O", "4f", 0.3415, 0.05, 0.9721], ["Cl", "2e", 0.3105, 0.25, 0.2584], ["Cl", "2e", 0.4564, 0.25, 0.6987], ["Cl", "2e", 0.7411, 0.25, 0.5516]], "relaxed_in": "r²SCAN", "starting_structure": "a guess, made by putting other elements into another crystal's structure, and relaxing or resizing it with learned potentials"}, "values": {"magnetic_order": "ferromagnetic", "kind_of_order_is_decided_in_this_method": false, "net_moment_μB_per_formula_unit": 1.0, "magnetisation_T": 0.05, "site_moments_μB": {"O3": 0.44}, "with_spin_orbit": {"sizes_of_spin_moments_μB": {"O": {"from": 0.01, "to": 0.43}}, "net_spin_moment_μB_per_formula_unit": 0.99}, "without_it_on_the_same_k_points": {"sizes_of_spin_moments_μB": {"O": {"from": 0.01, "to": 0.44}}, "net_spin_moment_μB_per_formula_unit": 1.0}, "list_of_orders": [{"order": "parallel spins", "energy_meV_per_magnetic_atom": 0}, {"order": "spins opposed in none of the O–O pairs at 2.67 Å and 1/6 at 3.00 Å", "energy_meV_per_magnetic_atom": 1.8}, {"order": "parallel spins on O with the smaller O opposed", "energy_meV_per_magnetic_atom": 5.2}, {"order": "weak moments (0.1 μB on O)", "energy_meV_per_magnetic_atom": 9.4}]}, "ground_state": {"method": "r²SCAN", "program": "dft", "energy_above_hull_meV_per_atom": 21}, "notes_on_the_results": {"notes": ["A rougher run with slight opposed spins ended close enough in energy to parallel spins that those may not be the lowest, so the kind of order isn't decided.", "By their coarse meshes of k-points, the list's energies can be several meV off.", "The crystal's relaxation began in space group P6_3/m with 26 atoms in the primitive cell, and didn't keep that symmetry.", "This is the lowest state found from 34 collinear starts. The list's distances and energies, per magnetic atom, are from rougher runs with fewer k-points, on the structure relaxed from parallel spins. With the full k-points, and relaxed only where that promised a gain, the best other state lies 54 meV per magnetic atom higher. The list leaves out the state without moments, which lies at +44. One rougher run, whose opposed spins are slight within the atomic spheres, ended 6.3 meV per magnetic atom above parallel spins, and isn't counted among the other states. So parallel spins may lead by less or not at all. The atoms that count as magnetic here are 1/3 of the O."]}}